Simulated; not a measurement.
{"reaction": "MoCp(CO)(NO) + NH3 → MoH(NH2)Cp(CO)(NO)", "what": "Oxidative addition in the gas: the metal inserts into the N–H bond of NH3.", "abbreviations": {"Cp": "cyclopentadienyl, C5H5"}, "about": "One reaction of two uncharged molecules in the gas. The first is a precursor for atomic layer or chemical vapour deposition, a fragment of one or the product of its earlier exchanges, and the other a co-reactant, etchant, by-product or radical that it may meet. Such reactions run where doses overlap, and are only analogues of those on a surface. The reaction was listed by rule, so the same pair may react faster in another way, and its molecules may never have been made. Each is taken as a monomer, though some, such as BH3 and many of Al's, dimerise. Formulas show which atoms are joined, and no multiple bonds.", "method": {"program": "PySCF 2.15.1, in Gaussian basis sets with density fitting. Elements beyond Kr have scalar-relativistic core potentials, and lighter ones no relativity.", "search": "The learned potential OrbMol-v2 searched each molecule's shapes, conformers and spins. It sought the path from random guesses with the bonds half made, and by drawing the free molecules together, and followed each saddle down on both sides. Isomers of one complex are taken to interconvert freely.", "structures": "The lowest few forms of each molecule and the lowest path's saddles were relaxed in ωB97X-D3(BJ), in def2-TZVP with def2-SVP on C and H. So were that path's intermediates, and the reactants' complex and the deepest one where the potential binds them by over 34 kJ/mol, in one whole spin. That functional also gave the harmonic vibrations (by finite differences), the dipoles, the Mayer bond orders and the Hirshfeld charges, whose free atoms are spherical, spin-restricted Hartree–Fock ones. A structure that is marked as repeated is ωB97X-V's instead, as are its vibrations.", "energies": "Single points on those structures in def2-TZVPD, with no counterpoise correction. ωB97M-V is the main method, and each molecule has the spin that is lowest in it. Open shells are unrestricted, and so is a singlet saddle, pair's complex or molecule with a partly filled d shell, where ωB97X-D3(BJ) finds that lower. Those states were tested for stability only in that functional, from which the others start. The d⁰ molecules of Cr, Ru and Os were tested too, unless a doubt says otherwise, but are taken as open shells only where all four functionals prefer that by 8 kJ/mol or more, since exact exchange favours it. Other singlet molecules are restricted and untested. r²SCAN has no exact exchange, and usually puts barriers too low. Spin–orbit coupling is left out, but for the levels of free O, OH and halogen atoms, which are from separate first-order PBE0 runs in our DFT code.", "thermal_terms": "Ideal gases at 1 bar, of rigid rotors with unscaled harmonic vibrations, each in one conformer. The entropy of modes under about 100 cm⁻¹ is damped by Grimme's formula. All the methods share these terms.", "rates": "Transition-state theory from the free reactants over each saddle, with Eckart's tunnelling. That is in series with their meeting, as hard spheres 5 Å across, and with the products' parting, by detailed balance with such a meeting (or for a single product, with its falling apart at kT/h). They're forward rates, in the limit of high pressure, with any complex in a steady state. An error of 10 kJ/mol changes one eightfold at 300 °C. The shared entropies' error can be tenfold too, and isn't in the spread."}, "known_errors": ["Against measurements on small molecules, ωB97M-V missed three of our five marks. Its reaction enthalpies are off by 7 kJ/mol on average (8%) in 27 cases with no transition metal, which passed, and by 20 (24%) in 14 with one, which missed. Its 16 rates of abstraction are off threefold on average, which passed. Its 12 other rates are off twentyfold, and their changes between like cases by 106%, which missed. The worst are its only two of transition metals: Ti(NMe2)4 with NH3 is ten million times too slow, for no known reason, and Fe(CO)4 with H2, which changes spin, 20,000 times too fast. Its 20 activation energies are off by 7 kJ/mol (42%), which missed. In that order CCSD(T), which lacks that Ti case, is off by 6%, 16%, elevenfold, eightfold and 21%. Four more cases have no calculated rate. Nearly all the rates are of silanes and germanes, and none is of Mo, W, Ru, Rh or Ir, nor of an exchange between centres, a silylation, an addition to an oxo or a transfer of O.", "In 47 random cases with a rate, most of them small, a separate search from other random starts gave one over ten times higher in 1 (2%), by 300,000 times, and over ten times lower in 2.", "DFT refines only the potential's lowest saddle for a stage, unless that fails. "], "molecules": {"MoCp(CO)(NO)": {"repeated": "So it was repeated in ωB97X-V, which gave any structure and vibrations here. ", "spin": "singlet", "other_spins_over_it_kJ_mol": {"triplet": {"ωB97M-V": 16.7, "PW6B95-D3(BJ)": 25.8, "PBE0-D3(BJ)": 17.0, "r²SCAN-D4": 19.1}}, "charges_e": ["Mo +0.43"], "dipole_D": 4.11, "symmetry_number": 1}, "NH3": {"spin": "singlet", "reacting_bonds": ["N–H 1.01 Å, order 1.00"], "charges_e": ["N -0.33"], "dipole_D": 1.7, "symmetry_number": 3}, "MoH(NH2)Cp(CO)(NO)": {"spin": "singlet", "reacting_bonds": ["Mo–N 2.10 Å, order 0.97", "Mo–H 1.69 Å, order 0.78"], "charges_e": ["Mo +0.48"], "dipole_D": 2.98, "symmetry_number": 1}}, "the_parted_bond_in_the_product": "N–H 3.57 Å, order 0.00", "reaction_enthalpy_at_298_K_kJ_mol": {"ωB97M-V": -46.1, "PW6B95-D3(BJ)": -40.6, "PBE0-D3(BJ)": -47.3, "r²SCAN-D4": -62.2, "range": "21.6 kJ/mol, 44% of their mean size", "signs": "agree"}, "of_which_zero_point_kJ_mol": 1.4, "reaction_entropy_at_298_K_J_mol_K": -154.3, "ωB97M-V_reaction_free_energy_at_1_bar_kJ_mol": {"100 °C": 11.6, "200 °C": 26.9, "300 °C": 42.1, "400 °C": 57.0}, "paths": [{"whole_spin": "singlet", "tries": 288, "path": "The lowest found. A lower one may exist.", "stages": [{"saddle_between": "the reactants' complex and the product, by descents on the potential, whose saddle is like this one", "imaginary_mode_cm-1": "1082i", "enthalpy_over_the_free_reactants_at_298_K_kJ_mol": {"ωB97M-V": 13.8, "PW6B95-D3(BJ)": 11.6, "PBE0-D3(BJ)": -2.4, "r²SCAN-D4": -15.7, "range": "29.5 kJ/mol, 271% of their mean size", "signs": "differ"}, "of_which_zero_point_kJ_mol": -3.0, "entropy_at_298_K_J_mol_K": -152.5, "parting": ["N–H 1.59 Å, order 0.30"], "forming": ["Mo–N 2.16 Å, order 0.65", "Mo–H 1.71 Å, order 0.51"], "other_bonds_between_the_two": ["C–H 1.83 Å, order 0.17"], "charge_on_the_first_reactants_atoms_e": 0.12, "structure_Å": "Mo 0.00 0.00 0.00; C 0.69 2.26 0.37; H 0.13 2.91 1.05; C 0.48 2.13 -1.02; H -0.31 2.63 -1.59; C 1.39 1.17 -1.54; H 1.50 0.87 -2.58; C 2.19 0.72 -0.44; H 3.00 -0.01 -0.50; C 1.76 1.38 0.73; H 2.17 1.25 1.73; C 0.48 -1.83 -0.47; O 0.78 -2.90 -0.76; N -0.55 -0.54 1.59; O -0.81 -0.83 2.70; N -1.96 0.34 -0.85; H -2.74 -0.01 -0.31; H -1.08 -0.98 -0.89; H -2.16 0.15 -1.82"}], "lowest_complexes_found": [{"what": "the reactants' complex", "enthalpy_over_the_free_reactants_at_298_K_kJ_mol": {"ωB97M-V": -139.2, "PW6B95-D3(BJ)": -133.8, "PBE0-D3(BJ)": -141.4, "r²SCAN-D4": -141.6, "range": "7.8 kJ/mol, 6% of their mean size", "signs": "agree"}, "entropy_at_298_K_J_mol_K": -144.1, "parting": ["N–H 1.01 Å, order 0.97"], "forming": ["Mo–N 2.26 Å, order 0.40", "Mo–H 2.73 Å, order 0.00"], "charge_on_the_first_reactants_atoms_e": -0.24}]}], "rates": {"°C": [100, 200, 300, 400], "log10_rate_constant_cm3_per_molecule_and_s": {"ωB97M-V": [-16.0, -15.5, -15.1, -14.8], "PW6B95-D3(BJ)": [-15.7, -15.3, -14.9, -14.7], "PBE0-D3(BJ)": [-14.0, -13.9, -13.8, -13.7], "r²SCAN-D4": [-12.2, -12.4, -12.6, -12.6], "range": [3.8, 3.1, 2.5, 2.2]}, "ωB97M-V_log10_chance_per_collision": [-6.7, -6.3, -6.0, -5.7], "ωB97M-V_limited_at_300_°C_by": "a saddle", "ωB97M-V_tunnelling_factor_at_the_highest_saddle": [2.1, 1.6, 1.4, 1.3]}, "doubts": ["A single product has to lose its energy in collisions, so at a reactor's low pressure the rate can be far lower, or the product may fall apart in another way.", "Some of these results are doubtful; see the notes after them."], "notes_on_the_results": {"doubts": ["At 100 °C and 1 bar a complex's free energy in ωB97M-V is 85 kJ/mol under both the free reactants' and the products'. So once collisions have cooled it the pair can be held there, and the products may come far more slowly than this rate, which counts only free reactants.", "The product's values are for its lowest isomer, whose new ligands are 140° apart. The path may end in a higher isomer that has them side by side, and no way between the two was sought."]}, "run_times": ["search over shapes, conformers and spins, with the learned potential OrbMol-v2, 3 runs (4 to 19 atoms): 12 to 243 s each on 4 vCPUs (AMD EPYC).", "ωB97X-D3(BJ) relaxations and vibrations, and single points in four functionals, in PySCF (15 atoms): 5,274 s on 8 vCPUs (AMD EPYC).", "ωB97X-D3(BJ) relaxations and vibrations, and single points in four functionals, in PySCF (4 atoms): 16 s on 4 vCPUs (AMD EPYC).", "ωB97X-D3(BJ) relaxations and vibrations, and single points in four functionals, in PySCF (19 atoms): 6,247 s on 16 vCPUs (AMD EPYC).", "search for a reaction's path, with the learned potential OrbMol-v2, 3 runs (19 atoms): 464 to 584 s each on 16 vCPUs (AMD EPYC, Intel Xeon).", "ωB97X-D3(BJ) saddle search and vibrations, and single points in four functionals, in PySCF (19 atoms): 2,372 s on 8 vCPUs (AMD EPYC).", "ωB97X-D3(BJ) relaxation of a complex, its vibrations, and single points in four functionals, in PySCF (19 atoms): 2,799 s on 8 vCPUs (AMD EPYC).", "ωB97X-V relaxations and vibrations, and single points in four functionals, in PySCF (15 atoms): 2,384 s on 32 vCPUs (AMD EPYC)."]}